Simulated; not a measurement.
{"reaction": "PtHCl(CO)2 + BH3 → PtH2(CO)2 + BH2Cl", "what": "Exchange of ligands in the gas: Cl on Pt changes places with H on the B of BH3.", "about": "One reaction of two uncharged molecules in the gas. The first is a precursor for atomic layer or chemical vapour deposition, a fragment of one or the product of its earlier exchanges, and the other a co-reactant, etchant, by-product or radical that it may meet. Such reactions run where doses overlap, and are only analogues of those on a surface. The reaction was listed by rule, so the same pair may react faster in another way, and its molecules may never have been made. Each is taken as a monomer, though some, such as BH3 and many of Al's, dimerise. Formulas show which atoms are joined, and no multiple bonds.", "method": {"program": "PySCF 2.15.1, in Gaussian basis sets with density fitting. Elements beyond Kr have scalar-relativistic core potentials, and lighter ones no relativity.", "search": "The learned potential OrbMol-v2 searched each molecule's shapes, conformers and spins. It sought the path from random guesses with the bonds half made, and by drawing the free molecules together, and followed each saddle down on both sides. Isomers of one complex are taken to interconvert freely.", "structures": "The lowest few forms of each molecule and the lowest path's saddles were relaxed in ωB97X-D3(BJ), in def2-TZVP with def2-SVP on C and H. So were that path's intermediates, and the reactants' complex and the deepest one where the potential binds them by over 34 kJ/mol, in one whole spin. That functional also gave the harmonic vibrations (by finite differences), the dipoles, the Mayer bond orders and the Hirshfeld charges, whose free atoms are spherical, spin-restricted Hartree–Fock ones.", "energies": "Single points on those structures in def2-TZVPD, with no counterpoise correction. ωB97M-V is the main method, and each molecule has the spin that is lowest in it. Open shells are unrestricted, and so is a singlet saddle, pair's complex or molecule with a partly filled d shell, where ωB97X-D3(BJ) finds that lower. Those states were tested for stability only in that functional, from which the others start. The d⁰ molecules of Cr, Ru and Os were tested too, unless a doubt says otherwise, but are taken as open shells only where all four functionals prefer that by 8 kJ/mol or more, since exact exchange favours it. Other singlet molecules are restricted and untested. r²SCAN has no exact exchange, and usually puts barriers too low. Spin–orbit coupling is left out, but for the levels of free O, OH and halogen atoms, which are from separate first-order PBE0 runs in our DFT code.", "CCSD(T)": "On restricted Hartree–Fock orbitals with a frozen core, in def2-TZVPP, plus MP2's change on going to def2-QZVPP. It isn't extrapolated to a complete basis. Transition metals' outer s and p shells, and the d shells of Ga to Br and In to I, are correlated in these valence bases with no counterpoise correction, which overbinds their saddles and complexes (by up to 26 kJ/mol, or 39%, in a few tests in MP2).", "thermal_terms": "Ideal gases at 1 bar, of rigid rotors with unscaled harmonic vibrations, each in one conformer. The entropy of modes under about 100 cm⁻¹ is damped by Grimme's formula. All the methods share these terms.", "rates": "Transition-state theory from the free reactants over each saddle, with Eckart's tunnelling. That is in series with their meeting, as hard spheres 5 Å across, and with the products' parting, by detailed balance with such a meeting (or for a single product, with its falling apart at kT/h). They're forward rates, in the limit of high pressure, with any complex in a steady state. An error of 10 kJ/mol changes one eightfold at 300 °C. The shared entropies' error can be tenfold too, and isn't in the spread."}, "known_errors": ["Against measurements on small molecules, ωB97M-V missed three of our five marks. Its reaction enthalpies are off by 7 kJ/mol on average (8%) in 27 cases with no transition metal, which passed, and by 20 (24%) in 14 with one, which missed. Its 16 rates of abstraction are off threefold on average, which passed. Its 12 other rates are off twentyfold, and their changes between like cases by 106%, which missed. The worst are its only two of transition metals: Ti(NMe2)4 with NH3 is ten million times too slow, for no known reason, and Fe(CO)4 with H2, which changes spin, 20,000 times too fast. Its 20 activation energies are off by 7 kJ/mol (42%), which missed. In that order CCSD(T), which lacks that Ti case, is off by 6%, 16%, elevenfold, eightfold and 21%. Four more cases have no calculated rate. Nearly all the rates are of silanes and germanes, and none is of Mo, W, Ru, Rh or Ir, nor of an exchange between centres, a silylation, an addition to an oxo or a transfer of O.", "In 47 random cases with a rate, most of them small, a separate search from other random starts gave one over ten times higher in 1 (2%), by 300,000 times, and over ten times lower in 2.", "DFT refines only the potential's lowest saddle for a stage, unless that fails. "], "molecules": {"PtHCl(CO)2": {"spin": "singlet", "reacting_bonds": ["Pt–Cl 2.29 Å, order 0.80"], "charges_e": ["Pt +0.22"], "dipole_D": 4.23, "symmetry_number": 1}, "BH3": {"spin": "singlet", "reacting_bonds": ["B–H 1.20 Å, order 0.98"], "charges_e": ["B +0.18"], "dipole_D": 0.0, "symmetry_number": 6}, "PtH2(CO)2": {"spin": "singlet", "reacting_bonds": ["Pt–H 1.60 Å, order 0.85"], "charges_e": ["Pt +0.11"], "dipole_D": 2.02, "symmetry_number": 2}, "BH2Cl": {"spin": "singlet", "reacting_bonds": ["B–Cl 1.74 Å, order 1.32"], "charges_e": ["B +0.17"], "dipole_D": 0.64, "symmetry_number": 2}}, "reaction_enthalpy_at_298_K_kJ_mol": {"ωB97M-V": -57.2, "PW6B95-D3(BJ)": -56.0, "PBE0-D3(BJ)": -59.3, "r²SCAN-D4": -58.1, "CCSD(T)": -52.7, "range": "6.6 kJ/mol, 12% of their mean size", "signs": "agree"}, "of_which_zero_point_kJ_mol": 1.5, "reaction_entropy_at_298_K_J_mol_K": 11.3, "ωB97M-V_reaction_free_energy_at_1_bar_kJ_mol": {"100 °C": -61.7, "200 °C": -63.2, "300 °C": -64.7, "400 °C": -66.3}, "paths": [{"whole_spin": "singlet", "tries": 64, "path": "The lowest found. A lower one may exist.", "stages": [{"no_barrier": "On the potential the free reactants can fall together into the products' complex with no barrier. ωB97X-D3(BJ) single points at 21 places on that approach, from +1 to -81 kJ/mol over those molecules in their lowest spins, show none over 4 kJ/mol, though one between two of them wouldn't show, and that functional and basis tend to bind more than ωB97M-V does."}], "lowest_complexes_found": [{"what": "the reactants' complex", "enthalpy_over_the_free_reactants_at_298_K_kJ_mol": {"ωB97M-V": -49.6, "PW6B95-D3(BJ)": -50.5, "PBE0-D3(BJ)": -53.8, "r²SCAN-D4": -46.7, "range": "7.1 kJ/mol, 14% of their mean size", "signs": "agree"}, "entropy_at_298_K_J_mol_K": -138.6, "parting": ["Pt–Cl 2.38 Å, order 0.51", "B–H 1.21 Å, order 0.96"], "forming": ["Pt–H 3.48 Å, order 0.00", "B–Cl 2.09 Å, order 0.57"], "charge_on_the_first_reactants_atoms_e": 0.38}]}], "rates": {"no_saddle": "The methods enter only by the reaction's free energy, so their agreement says nothing of the rate's error.", "°C": [100, 200, 300, 400], "log10_rate_constant_cm3_per_molecule_and_s": {"hard spheres": [-9.2, -9.2, -9.1, -9.1]}, "ωB97M-V_log10_chance_per_collision": [0.0, 0.0, 0.0, 0.0], "ωB97M-V_limited_at_300_°C_by": "the reactants' meeting, so this is only a ceiling, and the need to line up can make the real rate far lower"}, "run_times": ["search over shapes, conformers and spins, with the learned potential OrbMol-v2, 4 runs (4 to 7 atoms): 12 to 26 s each on 4 vCPUs (AMD EPYC, Intel Xeon).", "ωB97X-D3(BJ) relaxations and vibrations, and single points in four functionals, in PySCF, 2 runs (7 atoms): 973 to 1,586 s each on 16 vCPUs (AMD EPYC).", "ωB97X-D3(BJ) relaxations and vibrations, and single points in four functionals, in PySCF, 2 runs (4 atoms): 14 to 18 s each on 4 vCPUs (AMD EPYC).", "search for a reaction's path, with the learned potential OrbMol-v2 (11 atoms): 265 s on 16 vCPUs (Intel Xeon).", "ωB97X-D3(BJ) single points along a path, in PySCF (11 atoms): 662 s on 8 vCPUs (AMD EPYC).", "ωB97X-D3(BJ) relaxation of a complex, its vibrations, and single points in four functionals, in PySCF (11 atoms): 429 s on 8 vCPUs (AMD EPYC).", "CCSD(T) in a triple-zeta basis, and MP2 in that and a quadruple-zeta one, in PySCF, 2 runs (7 atoms): 341 to 434 s each on 8 vCPUs (AMD EPYC).", "CCSD(T) in a triple-zeta basis, and MP2 in that and a quadruple-zeta one, in PySCF, 2 runs (4 atoms): 5 to 42 s each on 4 vCPUs (AMD EPYC)."]}